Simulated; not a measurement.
{"formula": "La5Pt3Cu2Al15", "space_group": "I4mm", "property": "plasma frequency and Fermi velocity", "method": {"name": "r²SCAN", "program": "The DFT code and BoltzTraP2 26.3.1", "known_error": "In our tests on 28 metals, its plasma frequencies missed the measured ones by 13% in the median and were mostly too high, most of all in the magnets Fe and FeSn, at 1.7 and 2.6 times the measured."}, "notes": ["BoltzTraP2 interpolated the bands from 794 irreducible k-points. The sums over the Fermi surface are at 300 K, without spin–orbit coupling. The plasma frequency is Drude's, unscreened. All electrons are taken to have one mean free path λ, which isn't calculated. Correlations that make electrons heavier are left out."], "values": {"plasma_frequency_eV": 3.65, "rms_fermi_velocity_1e5_m_per_s": 4.91, "resistivity_times_mean_free_path_1e-16_ohm_m2": 19.2, "lowest_plasma_frequency_eV": 2.46, "highest_plasma_frequency_eV": 4.11, "resistivity_times_mean_free_path_along_best_axis_1e-16_ohm_m2": 15.5, "resistivity_times_mean_free_path_along_worst_axis_1e-16_ohm_m2": 37.3}, "structure": {"cell": {"a": 4.327, "c": 53.664}, "sites": [["La", "2a", 0, 0, 0], ["La", "2a", 0, 0, 0.1986], ["La", "2a", 0, 0, 0.3999], ["La", "2a", 0, 0, 0.5992], ["La", "2a", 0, 0, 0.7988], ["Pt", "2a", 0, 0, 0.3271], ["Pt", "2a", 0, 0, 0.7262], ["Pt", "2a", 0, 0, 0.928], ["Cu", "2a", 0, 0, 0.1261], ["Cu", "2a", 0, 0, 0.5274], ["Al", "2a", 0, 0, 0.0807], ["Al", "2a", 0, 0, 0.2811], ["Al", "2a", 0, 0, 0.4822], ["Al", "2a", 0, 0, 0.6802], ["Al", "2a", 0, 0, 0.8819], ["Al", "4b", 0, 0.5, 0.0498], ["Al", "4b", 0, 0.5, 0.1488], ["Al", "4b", 0, 0.5, 0.2495], ["Al", "4b", 0, 0.5, 0.3504], ["Al", "4b", 0, 0.5, 0.4511]], "relaxed_in": "r²SCAN", "starting_structure": "a guess, made by putting other elements into another crystal's structure, and relaxing or resizing it with learned potentials"}, "ground_state": {"method": "r²SCAN", "program": "dft", "energy_above_hull_meV_per_atom": 0, "magnetic_order": "none"}, "notes_on_the_results": {"notes": ["The plasma frequency is 4.11 eV in the ab plane and 2.46 along c, with a root mean square of 3.65. On their own k-mesh, these sums have 0.42 states per eV and atom at the Fermi level.", "The resistivity times λ is 15.5 × 10⁻¹⁶ Ω m² in the ab plane and 37.3 along c, with a harmonic mean of 19.2."]}, "run_times": {"this_property": ["r²SCAN single point with band energies, 9 runs (25 atoms, 81 k-points): from 20 s (bands at 28 k-points) to 3.3 min (bands at 794 k-points) on 16 vCPUs (AMD EPYC), summing to 16 min.", "BoltzTraP2, band interpolation and Boltzmann transport, 5 runs (25 atoms, 12 bands): from 3 s (28 irreducible k-points) to 8 s (794 irreducible k-points) on 4 vCPUs (AMD EPYC), summing to 25 s.", "Together these used 4.2 vCPU-hours."]}}